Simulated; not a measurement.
{"material": "P6₃mc InN(0001)A on I4/mcm TlInTe₂(110)", "family": "junctions of semiconductors and insulators", "design": {"substrate": "TlInTe2", "film": "InN", "fit": 1}, "method": "One abrupt interface between two stoichiometric slabs in vacuum, at 0 K, with the film strained to the substrate. Indices are on the axes of each space group's standard setting. Each crystal was relaxed beforehand in r²SCAN+rVV10 in VASP. The learned potential PET-MAD ranked its faces and endings, and with D3 chose the arrangement, and but for magnetic metals and some other magnets set the film's thinning and inner displacements and each slab's far face, which DFT holds as they are. r²SCAN+rVV10 in our DFT code (PAW, 480 eV, dipole correction) relaxed up to 6 Å on each side of the interface, and the same atoms of each slab alone, for up to three pairs of endings. The values are those of the pair with the highest work of separation less the cost of its two cuts, which is the potential's less what the bare slabs gain in DFT. Band edges are those of the unstrained bulk crystals in HSE06, plus any spin–orbit shift, lined up by the atoms' potentials in each slab's middle, and followed to the interface along any field there. The spin–orbit shifts of TlInTe₂ and InN are HSE06's own, on that build. They're how far the whole zone's edges move, against the mean potential, when the coupling is turned on. A bare slab's levels follow its field only until a band edge reaches the Fermi level, but the dipole follows it all the way, as the joined cell's levels do.", "check_against_measurements": {"summary": "The valence offsets were compared with published measurements on 103 pairs, whatever face was measured, and the conduction offsets on 40, many of them derived from measured gaps. They were 0.91 and 0.93 eV off (root mean square). Half of the valence offsets were within 0.38 eV, but 19 missed by over 1 eV, and the worst by 3.9 eV. Sorted afterwards, those with a face that is said to be made neutral by a partly filled plane, or with a warning of a field, did no better than predicting no change, and those with a gap of over 6 eV were about 1.2 eV off. The work and the dipole are unchecked. About a fifth of the library was added after this comparison: most of its magnets, ordered alloys and semimetals, every crystal of over 24 atoms, and those with Pr, Nd or a noble gas.", "properties": {"valence offset": {"bar": "missed, with a mean error in a change of 0.92 eV, against a bar of 0.35 and 1.76 for predicting no change", "least_change_taken_as_resolved": "0.95 eV"}, "conduction offset": {"bar": "missed, with a mean error in a change of 0.70 eV, against a bar of 0.35 and 1.42 for predicting no change", "least_change_taken_as_resolved": "0.95 eV"}}}, "warnings": ["Nothing tests how far the two crystals would react in time, or whether this interface could be grown. Other faces, endings or oxygen contents can give very different values."], "caution": "Some of these results are doubtful; see the notes after them.", "substrate": {"formula": "TlInTe2", "space_group": "I4/mcm", "lattice_lengths_A": [8.534, 8.534, 7.23], "face": "(110)", "cells_in_the_ending": 1, "outer_planes_before_relaxing": "Tl, Te at 0.8 Å (the cut goes through a plane of Tl₂, and leaves it partly filled, with Tl)", "on_the_relaxed_bare_face": "each element's outermost atom lies at a depth of 0.0 Å for Tl, 0.4 Å for Te and 2.6 Å for In", "hse06_gap_eV": 0.84, "r2scan_rvv10_gap_without_spin_orbit_coupling_eV": 0.71, "spin_orbit_coupling_included": true, "bare_ionisation_energy_eV": 4.48, "bare_electron_affinity_eV": 3.64}, "film": {"formula": "InN", "space_group": "P6_3mc", "lattice_lengths_A": [3.54, 3.54, 5.723], "face": "(0001)A", "cells_in_the_ending": 4, "outer_planes_before_relaxing": "N, In₄ at 2.2 Å, N₄ at 2.9 Å", "on_the_relaxed_bare_face": "each element's outermost atom lies at a depth of 0.0 Å for N and 1.2 Å for In", "note": "The lattice lengths are the unstrained crystal's, and the bare levels the strained film's.", "hse06_gap_eV": 0.68, "r2scan_rvv10_gap_without_spin_orbit_coupling_eV": 0.04, "spin_orbit_coupling_included": true, "bare_ionisation_energy_eV": null, "bare_electron_affinity_eV": null}, "fit": "4 cells of InN(0001)A on 1 of TlInTe₂(110), with [2-1-10] along [1-1-1], in 43.6 Å² and 96 atoms; the film is strained by +2.1% and −1.6% in the plane and −0.2% along its normal", "values": {"valence_offset_eV": -1.31, "conduction_offset_eV": -1.47, "work_of_separation_J_per_m2": 0.93, "shortest_distance_across_A": 2.12, "interface_dipole_eV": 0.51, "alignment": "a broken gap (type III), with the lower conduction edge in InN and the higher valence edge in TlInTe₂"}, "standard_errors": {"valence_offset_eV": 0.2, "conduction_offset_eV": 0.2, "interface_dipole_eV": 0.2}, "definitions": {"valence_offset_eV": "The film's valence edge less the substrate's.", "conduction_offset_eV": "The film's conduction edge less the substrate's.", "work_of_separation_J_per_m2": "The energy to part the interface into two relaxed slabs, with the film still strained.", "shortest_distance_across_A": "The shortest distance between an atom of the substrate and one of the film.", "interface_dipole_eV": "How far joining raises the film's levels against the substrate's, from where a common vacuum level puts them.", "standard_errors": "Rough allowances for tied endings, a field in a slab, charge in r²SCAN's bands or a semimetal's gap on the k-mesh. They aren't statistical, and leave out the method's own error."}, "search": ["the learned potential PET-MAD, with D3's dispersion, relaxed 32 placings of 2 pairs of endings, and has a work of separation of 0.88 J/m² for this one", "TlInTe₂ ends, before relaxing and in one cell of its face, in Tl, Te at 0.8 Å (the cut goes through a plane of Tl₂, and leaves it partly filled, with Tl)", "InN(0001)A is made neutral by a partly filled outer plane, and ends, before relaxing and in 4 cells of its face, in N, In₄ at 2.2 Å, N₄ at 2.9 Å"], "other_endings": ["in the same DFT with InN ending in In₃, N₄ at 0.7 Å, In₄ at 2.9 Å, which ranks 0.05 J/m² behind: valence offset −0.93 eV, conduction offset −1.09 eV and work of separation 1.17 J/m², with N–Tl nearest across (its joined cell's furthest atom, of Tl, moved 1.76 Å; less sure, for a field in a slab, charge in r²SCAN's own bands, states deep in a bare slab's gap, a rearranged joined cell and the start of a reaction or of mixing)"], "bonding": "shortest distance across 2.12 Å (N–In, the film's atom first); contacts within 1.17 times their covalent radii and 0.7 Å of both atoms' shortest: N–In 2.3 per nm² at 2.12 Å, N–Tl 2.3 per nm² at 2.45 Å, In–Te 2.3 per nm² at 2.86 Å, In–Tl 2.3 per nm² at 2.86 Å", "structure": {"cell_A": [[7.035, 0.0, 0.0], [-3.319, 6.202, 0.0], [0.0, 0.0, 60.48]], "symbols": "Tl Te In In Te Te Te Tl Tl Te In In Te Te Te Tl Tl Te In In Te Te Te Tl Tl Te In In Te Te Te Tl N N N In In In In N N N N In In In In N N N N In In In In N N N N In In In In N N N N In In In In N N N N In In In In N N N N In In In In N N N N In In In In N", "substrate_atoms": 32, "positions_from_the_learned_potential_A": [[2.79, 4.55, 7.13], [4.48, 1.54, 7.51], [3.48, 0.05, 9.67], [-1.63, 3.06, 9.69], [-2.6, 5.72, 9.72], [1.13, 3.58, 9.76], [4.44, 1.54, 11.87], [0.93, 1.55, 12.76], [2.79, 4.65, 12.76], [-0.73, 4.65, 13.6], [-1.66, 3.1, 15.77], [3.52, 0.0, 15.77], [2.58, 2.67, 15.77], [6.31, 0.43, 15.77], [-0.73, 4.65, 17.95], [2.79, 4.65, 18.79], [0.93, 1.55, 18.79], [4.45, 1.55, 19.63], [3.52, -0.0, 21.81], [5.38, 3.1, 21.81], [-2.6, 5.77, 21.81], [1.14, 3.53, 21.81], [4.45, 1.55, 23.98], [0.93, 1.55, 24.82], [2.79, 4.65, 24.82], [-0.7, 4.76, 25.68], [5.07, 3.06, 27.32], [3.77, 0.35, 29.34], [2.46, 2.56, 28.1], [6.12, 0.45, 27.71], [-1.45, 4.63, 30.0], [-0.04, 1.52, 30.32], [2.44, 5.3, 53.32], [-1.01, 5.28, 53.35], [0.6, 2.24, 53.33], [4.23, 4.49, 52.72], [0.71, 4.26, 52.77], [2.16, 1.03, 52.72], [6.05, 1.06, 52.74], [4.23, 4.24, 50.57], [0.72, 4.25, 50.55], [2.39, 1.16, 50.57], [5.88, 1.16, 50.58], [2.46, 5.3, 49.9], [-1.02, 5.29, 49.9], [0.62, 2.23, 49.9], [4.14, 2.2, 49.88], [2.47, 5.31, 47.73], [-1.05, 5.31, 47.73], [0.61, 2.21, 47.73], [4.13, 2.21, 47.73], [4.22, 4.26, 47.05], [0.7, 4.26, 47.05], [2.36, 1.16, 47.05], [5.88, 1.16, 47.05], [4.23, 4.26, 44.88], [0.71, 4.26, 44.88], [2.37, 1.16, 44.88], [5.89, 1.16, 44.88], [2.48, 5.31, 44.19], [-1.04, 5.31, 44.19], [0.62, 2.21, 44.19], [4.13, 2.21, 44.19], [2.47, 5.31, 42.02], [-1.05, 5.31, 42.02], [0.61, 2.21, 42.02], [4.13, 2.21, 42.02], [4.22, 4.26, 41.34], [0.7, 4.26, 41.34], [2.36, 1.16, 41.34], [5.88, 1.16, 41.34], [4.23, 4.26, 39.17], [0.71, 4.26, 39.17], [2.37, 1.16, 39.17], [5.89, 1.16, 39.17], [2.48, 5.31, 38.48], [-1.04, 5.31, 38.48], [0.62, 2.21, 38.48], [4.13, 2.21, 38.48], [2.47, 5.31, 36.32], [-1.09, 5.29, 36.28], [0.66, 2.23, 36.31], [4.12, 2.23, 36.31], [4.18, 4.25, 35.54], [0.7, 4.29, 35.66], [2.39, 1.14, 35.65], [5.9, 1.18, 35.76], [4.1, 4.22, 33.3], [0.71, 4.31, 33.46], [2.43, 1.1, 33.46], [5.98, 1.22, 33.65], [2.37, 5.48, 32.69], [-1.09, 5.26, 32.76], [0.7, 2.23, 33.03], [4.23, 2.08, 32.68], [4.83, 0.66, 31.14]], "relaxed_positions_A": [[2.79, 4.55, 7.13], [4.48, 1.54, 7.51], [3.48, 0.05, 9.67], [-1.63, 3.06, 9.69], [-2.6, 5.72, 9.72], [1.13, 3.58, 9.76], [4.44, 1.54, 11.87], [0.93, 1.55, 12.76], [2.79, 4.65, 12.76], [-0.73, 4.65, 13.6], [-1.66, 3.1, 15.77], [3.52, 0.0, 15.77], [2.58, 2.67, 15.77], [6.31, 0.43, 15.77], [-0.73, 4.65, 17.95], [2.79, 4.65, 18.79], [0.93, 1.55, 18.79], [4.45, 1.55, 19.63], [3.52, 0.0, 21.81], [5.38, 3.1, 21.81], [-2.6, 5.77, 21.81], [1.14, 3.53, 21.81], [4.45, 1.55, 23.98], [0.93, 1.55, 24.82], [2.79, 4.65, 24.82], [-0.73, 4.76, 25.64], [5.08, 3.07, 27.33], [3.75, 0.38, 29.34], [2.46, 2.59, 28.09], [6.13, 0.46, 27.71], [-1.46, 4.63, 29.98], [-0.05, 1.51, 30.31], [2.44, 5.3, 53.33], [-1.01, 5.28, 53.36], [0.61, 2.24, 53.34], [4.23, 4.49, 52.73], [0.71, 4.25, 52.78], [2.16, 1.03, 52.73], [6.06, 1.06, 52.74], [4.23, 4.23, 50.58], [0.72, 4.25, 50.55], [2.39, 1.16, 50.58], [5.88, 1.16, 50.58], [2.46, 5.29, 49.91], [-1.02, 5.29, 49.91], [0.62, 2.22, 49.91], [4.14, 2.2, 49.89], [2.47, 5.31, 47.74], [-1.05, 5.31, 47.74], [0.61, 2.21, 47.74], [4.13, 2.21, 47.74], [4.22, 4.26, 47.05], [0.71, 4.26, 47.05], [2.37, 1.16, 47.05], [5.88, 1.16, 47.05], [4.23, 4.26, 44.89], [0.71, 4.26, 44.89], [2.37, 1.15, 44.89], [5.89, 1.15, 44.89], [2.48, 5.31, 44.2], [-1.04, 5.31, 44.2], [0.62, 2.2, 44.2], [4.14, 2.2, 44.2], [2.47, 5.31, 42.03], [-1.05, 5.31, 42.03], [0.61, 2.21, 42.03], [4.13, 2.21, 42.03], [4.22, 4.26, 41.34], [0.71, 4.26, 41.34], [2.37, 1.16, 41.34], [5.88, 1.16, 41.34], [4.23, 4.26, 39.17], [0.71, 4.26, 39.17], [2.37, 1.15, 39.17], [5.89, 1.15, 39.17], [2.48, 5.31, 38.49], [-1.04, 5.31, 38.49], [0.62, 2.2, 38.49], [4.14, 2.2, 38.49], [2.47, 5.31, 36.33], [-1.1, 5.28, 36.29], [0.66, 2.23, 36.33], [4.12, 2.23, 36.33], [4.17, 4.24, 35.54], [0.7, 4.28, 35.65], [2.39, 1.13, 35.65], [5.9, 1.18, 35.75], [4.1, 4.22, 33.31], [0.72, 4.3, 33.46], [2.44, 1.09, 33.46], [5.99, 1.22, 33.65], [2.37, 5.48, 32.68], [-1.08, 5.25, 32.75], [0.7, 2.22, 32.98], [4.23, 2.09, 32.68], [4.84, 0.67, 31.14]], "largest_force_eV_per_A": 0.052}, "notes_on_the_results": {"warnings": ["TlInTe₂'s bare levels, and so the dipole, are those of its partly filled plane, and may be far from a real surface's. So may the line-up, where the crystals hardly bond.", "The slab of InN carries a field, by which its levels are put 0.32 eV lower at the interface than in its middle. The values are less sure for that.", "Alone, the slab of InN has states deep in its gap, as a face that isn't fully reconstructed does. Its bare levels, the dipole and the work may therefore be far from a real surface's, and so may the line-up where the crystals hardly bond.", "r²SCAN all but closes InN's gap, so its edges are less sure.", "In r²SCAN's narrower gaps the two crystals' bands overlap, so charge that passes between them may make the offsets too small.", "The joined cell has rearranged, moving an atom of In in TlInTe₂ by 1.6 Å and an atom of N in InN by 1.8 Å, and another search could end elsewhere.", "Alone, the slab of InN has rearranged, moving an atom of N by 2.2 Å. Its bare levels are that slab's, and the work is measured against it.", "The comparison with measurements had no search of the whole zone, and took every spin–orbit shift from r²SCAN, so it doesn't test how the edges of TlInTe₂ and InN are found here."], "why_null": "Values of bare_ionisation_energy_eV and bare_electron_affinity_eV that aren't known to be sound are left out."}, "run_times": ["structure search with the learned potential PET-MAD and D3 (96 atoms): 298 s on 16 vCPUs (AMD EPYC).", "r²SCAN+rVV10 potentials and edges of a bulk crystal in our DFT code, 2 runs (4 to 8 atoms): 4 to 8 s each on 16 vCPUs (AMD EPYC, Intel Xeon).", "HSE06 band edges of a bulk crystal in our DFT code, 2 runs (4 to 8 atoms): 6 to 12 s each on 16 vCPUs (AMD EPYC).", "r²SCAN+rVV10 relaxation of a slab in our DFT code, 5 runs (32 to 96 atoms): 53 to 448 s each on 16 vCPUs (AMD EPYC, Intel Xeon).", "r²SCAN+rVV10 single point of a slab in our DFT code, 5 runs (32 to 96 atoms): 61 to 259 s each on 16 vCPUs (Intel Xeon).", "HSE06 band edges of TlInTe₂, at listed points and over the zone, in our DFT code (8 atoms): 14 s on 16 vCPUs (Intel Xeon).", "HSE06 band edges of TlInTe₂ over the zone, without and with spin–orbit coupling, each started from r²SCAN, in our DFT code (8 atoms): 104 s on 16 vCPUs (Intel Xeon).", "HSE06 band edges of InN, at listed points and over the zone, in our DFT code (4 atoms): 10 s on 16 vCPUs (AMD EPYC).", "HSE06 band edges of InN over the zone, without and with spin–orbit coupling, each started from r²SCAN, in our DFT code (4 atoms): 100 s on 16 vCPUs (Intel Xeon)."]}